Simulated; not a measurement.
{"subject": "Diffusion of Si along the Σ5 (001) twist boundary of Al (fcc)", "series": ["Solutes and the host's own atoms diffusing along the Σ5 (001) twist boundary of Al (fcc), in which the moving element changes", "Diffusion of Si along grain boundaries of Al (fcc), in which the boundary changes", "Diffusion of Si along the Σ5 (001) twist boundary of metals, in which the host changes"], "method": "Plane-wave PAW r²SCAN, at a cutoff of 300 eV, with no spin–orbit coupling, zero-point energy, tunnelling or entropy. The periodic cell has 150 sites and one defect, 8.9 Å from its images. Its size is fixed, as are the atoms at its second boundary, 16.3 Å away on one side and 14.2 Å on the other side. The perfect crystal's cell has 108 sites, and meshes that are about as dense. A learned potential proposed the defect's forms and the hops between them, some of several atoms at once, within about 4.5 Å of the boundary. An optimiser of ours then relaxed on r²SCAN's forces the forms that might be lowest, and the forms and saddles of the lowest routes, aiming at 0.03 eV/Å, on 5 k-points and with a Gaussian smearing of 0.25 eV. Those runs had no spin. Hops in which atoms pass from site to site in a ring round the cell were left out. Each relaxed hop was traced from end to end, in steps that move no atom by more than about 1 Å, so a short one may have no points but its ends and its top. No frequencies were calculated. Each energy is a single point on 24 k-points, with a search for lower electronic states, extrapolated from a smearing of 0.15 eV. There the program solves a few k-points and interpolates to the rest, and the search's trials take a coarser mesh. The other methods are such single points on r²SCAN's deciding structures, on 24 k-points, scaled to their own volume of Al: PBEsol (300 eV, lengths × 1.0048) and RPBE (300 eV, lengths × 1.0177). Lengths, charges and moments are r²SCAN's. A route is a chain of hops that carries Si on without end, at least partly along the named direction, and its migration barrier is its highest point over that defect's lowest form. A guest and its vacancy or extra atom travel together, within about half the cell's width, so routes on which they part are left out. Each activation energy counts from the lowest state in its own cell, so where the boundary binds the mover it can have a higher one than the crystal and still carry more. An activation energy adds the cost of forming that defect from the lowest state of Si in the same cell, with the host's atoms taken from or given to the perfect crystal.", "known_errors": "In random cases without a gap, a second search, twice as hard and on another potential, changed the easiest direction's value by 0.03 eV on average (2% of the mean value), and by over 0.1 eV in 4 of 32, and the other direction's by 0.02 eV on average (1% of the mean value), and by over 0.1 eV in 3 of 32. In tests, mostly of metals' grain boundaries, a new search in a cell of about twice the area changed the easiest direction's value by 0.15 eV on average (8% of the mean value), and by over 0.1 eV in 7 of 12, and the other direction's by 0.13 eV on average (6% of the mean value), and by over 0.1 eV in 3 of 11. One ordered boundary or interface at 0 K isn't a real one, which is more disordered and has many routes.", "lab_check": "This sort missed its lab check, of activation energies in metals. Differences between guests in one metal were off by 0.41 eV, or 148% of their measured size. Differences between metals' self-diffusion were off by 0.50 eV, or 54% of their measured size. Most guests' measurements are of the triple product, which includes segregation, and were compared with the route's top over the guest in the perfect crystal. The median of three of our higher-energy boundaries stood for a polycrystal. Each was taken in its easiest direction, though a real polycrystal needs the harder ones too.", "clean_boundary": {"method": "r²SCAN", "crystal": "fcc", "sigma": 5, "disorientation_deg": 36.87, "energy_J_m2": 0.483, "excess_volume_A": 0.28, "work_of_separation_J_m2": 1.65, "roomiest_hole_radius_A": 2.11, "roomiest_hole_radius_in_the_bulk_A": 2.0, "repeat_in_coincidence_cells": 1, "found_by": "A search of 1,815 trials on interatomic potentials, ranked by the learned PET-MAD, varied the grains' slide, the boundary's number of atoms and its repeat, at the crystal's composition. r²SCAN relaxed the lowest candidates, and this is the lowest of those that ended soundly, or the simplest that ties with it."}, "in_the_perfect_crystal": [{"defect": "Si on a site", "searched": {"PET-MAD": {"starts": 5, "forms": 1}, "r²SCAN": {"forms": 1}}, "forms": [{"form": "A", "Si": {"neighbours_A": {"Al": [2.8, 2.8, 2.81, 2.81, 2.81, 2.81, 2.81, 2.81, 2.81, 2.81, 2.81, 2.81]}, "next_atom_beyond_those_A": 3.98, "Voronoi_volume_A3": 15.7, "from_the_nearest_Al_site_A": 0.01}, "over_the_lowest_form_eV": {"r²SCAN": 0.0}}], "lowest_form_over_the_lowest_state_of_Si_here_eV": {"r²SCAN": 0.0, "PBEsol": 0.0, "RPBE": 0.0}}, {"defect": "Si in place of Al, with one Al vacancy", "searched": {"PET-MAD": {"starts": 20, "forms": 6, "paths": 12}, "r²SCAN": {"forms": 5, "paths": 2, "further_tops_looked_at": 1}}, "forms": [{"form": "A", "Si": {"neighbours_A": {"Al": [2.75, 2.75, 2.75, 2.76, 2.81, 2.82, 2.83, 2.83, 2.83, 2.83, 2.83]}, "next_atom_beyond_those_A": 3.94, "Voronoi_volume_A3": 16.6, "from_the_nearest_Al_site_A": 0.04}, "emptiest_Al_site_before_it_was_emptied": {"neighbours_A": {"Al": [2.82, 2.82, 2.82, 2.82, 2.82, 2.82, 2.82, 2.82, 2.82, 2.82, 2.82, 2.82]}, "next_atom_beyond_those_A": 3.99, "Voronoi_volume_A3": 15.9}, "nearest_atom_to_that_site_now_A": 2.75, "Si_to_that_A": 2.79, "over_the_lowest_form_eV": {"r²SCAN": 0.0}}, {"form": "B", "Si": {"neighbours_A": {"Al": [2.79, 2.8, 2.81, 2.81, 2.81, 2.81, 2.81, 2.81, 2.81, 2.82, 2.83, 2.83]}, "next_atom_beyond_those_A": 3.98, "Voronoi_volume_A3": 15.7, "from_the_nearest_Al_site_A": 0.01}, "emptiest_Al_site_before_it_was_emptied": {"neighbours_A": {"Al": [2.82, 2.82, 2.82, 2.82, 2.82, 2.82, 2.82, 2.82, 2.82, 2.82, 2.82, 2.82]}, "next_atom_beyond_those_A": 3.99, "Voronoi_volume_A3": 15.9}, "nearest_atom_to_that_site_now_A": 2.78, "Si_to_that_A": 4.9, "over_the_lowest_form_eV": {"r²SCAN": 0.08}}, {"form": "C", "Si": {"neighbours_A": {"Al": [2.8, 2.8, 2.8, 2.8, 2.8, 2.81, 2.81, 2.81, 2.81, 2.82, 2.82, 2.82]}, "next_atom_beyond_those_A": 3.97, "Voronoi_volume_A3": 15.7, "from_the_nearest_Al_site_A": 0.01}, "emptiest_Al_site_before_it_was_emptied": {"neighbours_A": {"Al": [2.82, 2.82, 2.82, 2.82, 2.82, 2.82, 2.82, 2.82, 2.82, 2.82, 2.82, 2.82]}, "next_atom_beyond_those_A": 3.99, "Voronoi_volume_A3": 15.9}, "nearest_atom_to_that_site_now_A": 2.78, "Si_to_that_A": 4.01, "over_the_lowest_form_eV": {"r²SCAN": 0.09}}], "lowest_form_over_the_lowest_state_of_Si_here_eV": {"r²SCAN": 0.66, "PBEsol": 0.71, "RPBE": 0.59}, "main_hops": [{"hop": 1, "between_forms": ["A", "A"], "atoms_that_move_A": [["Si", 2.75]], "Si_at_the_top": {"neighbours_A": {"Al": [2.52, 2.52, 2.53, 2.53, 3.04, 3.05, 3.06, 3.07]}, "next_atom_beyond_those_A": 3.71, "Voronoi_volume_A3": 19.4}, "top_over_its_two_ends_eV": {"r²SCAN": [0.63, 0.63]}, "top_over_the_lowest_form_eV": {"r²SCAN": 0.63}}, {"hop": 2, "between_forms": ["A", "A"], "atoms_that_move_A": [["Al", 2.69]], "Al_at_the_top": {"neighbours_A": {"Si": [2.52], "Al": [2.58, 2.59, 2.63, 3.01, 3.02, 3.12, 3.12]}, "next_atom_beyond_those_A": 3.61, "Voronoi_volume_A3": 19.9}, "top_over_its_two_ends_eV": {"r²SCAN": [0.69, 0.69]}, "top_over_the_lowest_form_eV": {"r²SCAN": 0.69}}], "lowest_route_in_any_direction": {"hops_in_a_repeat": 4, "repeat_A": 2.83, "highest_hop": 2, "migration_barrier_eV": {"r²SCAN": 0.69, "PBEsol": 0.57, "RPBE": 0.52}}}, {"defect": "Si as an interstitial, or on a site beside an interstitial Al atom", "not_calculated": "The learned potential put this defect's forms, and any routes that it found, over 1 eV above another's."}], "at_the_boundary": [{"defect": "Si on a site", "searched": {"PET-MAD": {"starts": 36, "forms": 20}, "r²SCAN": {"forms": 10}}, "forms": [{"form": "A", "Si": {"height_A": 1.31, "neighbours_A": {"Al": [2.56, 2.71, 2.71, 2.71, 2.72, 2.74, 2.75, 2.79, 2.85, 3.0]}, "next_atom_beyond_those_A": 3.75, "Voronoi_volume_A3": 16.2, "from_the_nearest_Al_site_A": 0.1}, "over_the_lowest_form_eV": {"r²SCAN": 0.0}}, {"form": "B", "Si": {"height_A": 1.28, "neighbours_A": {"Al": [2.57, 2.7, 2.72, 2.73, 2.73, 2.75, 2.76, 2.8, 2.86, 2.97]}, "next_atom_beyond_those_A": 3.71, "Voronoi_volume_A3": 16.3, "from_the_nearest_Al_site_A": 0.09}, "over_the_lowest_form_eV": {"r²SCAN": 0.01}}], "lowest_form_over_the_lowest_state_of_Si_here_eV": {"r²SCAN": 0.0, "PBEsol": 0.0, "RPBE": 0.0}}, {"defect": "Si in place of Al, with one Al vacancy", "searched": {"PET-MAD": {"starts": 292, "forms": 304, "paths": 587}, "r²SCAN": {"forms": 60, "paths": 31, "further_tops_looked_at": 19}}, "forms": [{"form": "A", "Si": {"height_A": 1.34, "neighbours_A": {"Al": [2.56, 2.65, 2.65, 2.66, 2.67, 2.72, 2.81, 2.85, 3.06]}, "next_atom_beyond_those_A": 3.75, "Voronoi_volume_A3": 17.0, "from_the_nearest_Al_site_A": 0.14}, "emptiest_Al_site_before_it_was_emptied": {"height_A": 3.2, "neighbours_A": {"Al": [2.78, 2.78, 2.79, 2.79, 2.79, 2.8, 2.8, 2.8, 2.84, 2.84, 2.84, 2.85]}, "next_atom_beyond_those_A": 3.93, "Voronoi_volume_A3": 15.7}, "nearest_atom_to_that_site_now_A": 2.65, "Si_to_that_A": 2.72, "over_the_lowest_form_eV": {"r²SCAN": 0.0}}, {"form": "B", "Si": {"height_A": 1.34, "neighbours_A": {"Al": [2.56, 2.65, 2.66, 2.67, 2.68, 2.72, 2.81, 2.86, 3.06]}, "next_atom_beyond_those_A": 3.73, "Voronoi_volume_A3": 17.1, "from_the_nearest_Al_site_A": 0.14}, "emptiest_Al_site_before_it_was_emptied": {"height_A": 3.2, "neighbours_A": {"Al": [2.78, 2.78, 2.79, 2.79, 2.79, 2.8, 2.8, 2.8, 2.84, 2.84, 2.84, 2.85]}, "next_atom_beyond_those_A": 3.93, "Voronoi_volume_A3": 15.7}, "nearest_atom_to_that_site_now_A": 2.64, "Si_to_that_A": 2.73, "over_the_lowest_form_eV": {"r²SCAN": 0.01}}, {"form": "C", "Si": {"height_A": 1.25, "neighbours_A": {"Al": [2.58, 2.67, 2.69, 2.7, 2.72, 2.76, 2.8, 2.86, 2.92]}, "next_atom_beyond_those_A": 3.53, "Voronoi_volume_A3": 17.5, "from_the_nearest_Al_site_A": 0.07}, "emptiest_Al_site_before_it_was_emptied": {"height_A": 1.22, "neighbours_A": {"Al": [2.61, 2.76, 2.78, 2.78, 2.78, 2.79, 2.79, 2.83, 2.88, 2.92]}, "next_atom_beyond_those_A": 3.61, "Voronoi_volume_A3": 16.9}, "nearest_atom_to_that_site_now_A": 2.34, "Si_to_that_A": 2.88, "over_the_lowest_form_eV": {"r²SCAN": 0.06}}, {"form": "D", "Si": {"height_A": 1.28, "neighbours_A": {"Al": [2.58, 2.67, 2.68, 2.7, 2.71, 2.75, 2.82, 2.85, 2.91]}, "next_atom_beyond_those_A": 3.56, "Voronoi_volume_A3": 17.5, "from_the_nearest_Al_site_A": 0.09}, "emptiest_Al_site_before_it_was_emptied": {"height_A": 1.22, "neighbours_A": {"Al": [2.61, 2.76, 2.78, 2.78, 2.79, 2.79, 2.79, 2.82, 2.88, 2.92]}, "next_atom_beyond_those_A": 3.58, "Voronoi_volume_A3": 16.9}, "nearest_atom_to_that_site_now_A": 2.3, "Si_to_that_A": 2.87, "over_the_lowest_form_eV": {"r²SCAN": 0.07}}, {"form": "E", "Si": {"height_A": 1.26, "neighbours_A": {"Al": [2.56, 2.66, 2.69, 2.69, 2.73, 2.75, 2.78, 2.9, 2.92]}, "next_atom_beyond_those_A": 3.56, "Voronoi_volume_A3": 17.5, "from_the_nearest_Al_site_A": 0.06}, "emptiest_Al_site_before_it_was_emptied": {"height_A": 1.21, "neighbours_A": {"Al": [2.62, 2.77, 2.78, 2.79, 2.79, 2.79, 2.8, 2.83, 2.89, 2.89]}, "next_atom_beyond_those_A": 3.58, "Voronoi_volume_A3": 17.0}, "nearest_atom_to_that_site_now_A": 2.39, "Si_to_that_A": 2.86, "over_the_lowest_form_eV": {"r²SCAN": 0.08}}, {"form": "F", "Si": {"height_A": 1.28, "neighbours_A": {"Al": [2.56, 2.68, 2.7, 2.71, 2.72, 2.75, 2.77, 2.9, 2.97]}, "next_atom_beyond_those_A": 3.42, "Voronoi_volume_A3": 17.5, "from_the_nearest_Al_site_A": 0.07}, "emptiest_Al_site_before_it_was_emptied": {"height_A": 1.21, "neighbours_A": {"Al": [2.62, 2.76, 2.78, 2.78, 2.79, 2.79, 2.8, 2.82, 2.88, 2.89]}, "next_atom_beyond_those_A": 3.61, "Voronoi_volume_A3": 17.0}, "nearest_atom_to_that_site_now_A": 1.65, "Si_to_that_A": 2.81, "host_atoms_well_off_their_sites": 1, "over_the_lowest_form_eV": {"r²SCAN": 0.09}}], "lowest_form_over_the_lowest_state_of_Si_here_eV": {"r²SCAN": 0.48, "PBEsol": 0.55, "RPBE": 0.43}, "main_hops": [{"hop": 1, "between_forms": ["F", "one that isn't listed"], "atoms_that_move_A": [["Al", 2.08], ["Al", 1.21]], "Al_at_the_top": {"height_A": 0.05, "neighbours_A": {"Al": [2.75, 2.78, 2.79, 3.01, 3.07, 3.11, 3.29, 3.38, 3.43], "Si": [2.86]}, "next_atom_beyond_those_A": 3.6, "Voronoi_volume_A3": 21.0}, "top_over_the_lowest_form_eV": {"r²SCAN": 0.29}}, {"hop": 2, "between_forms": ["one that isn't listed", "one that isn't listed"], "atoms_that_move_A": [["Al", 1.76], ["Si", 1.37]], "Si_at_the_top": {"height_A": 0.78, "neighbours_A": {"Al": [2.63, 2.63, 2.63, 2.72, 2.79, 2.84, 2.85, 2.91, 3.05, 3.09]}, "next_atom_beyond_those_A": 3.7, "Voronoi_volume_A3": 17.6}, "top_over_the_lowest_form_eV": {"r²SCAN": 0.29}}, {"hop": 3, "between_forms": ["one that isn't listed", "one that isn't listed"], "atoms_that_move_A": [["Al", 2.06], ["Al", 1.23]], "Al_at_the_top": {"height_A": 0.02, "neighbours_A": {"Al": [2.74, 2.76, 2.83, 2.88, 3.03, 3.15, 3.17, 3.4], "Si": [3.22]}, "next_atom_beyond_those_A": 3.49, "Voronoi_volume_A3": 21.3}, "top_over_the_lowest_form_eV": {"r²SCAN": 0.32}}, {"hop": 4, "between_forms": ["one that isn't listed", "one that isn't listed"], "atoms_that_move_A": [["Al", 2.06], ["Al", 1.12]], "Al_at_the_top": {"height_A": 0.03, "neighbours_A": {"Al": [2.74, 2.75, 2.81, 2.91, 3.04, 3.17, 3.2, 3.38], "Si": [3.25]}, "next_atom_beyond_those_A": 3.5, "Voronoi_volume_A3": 21.5}, "top_over_the_lowest_form_eV": {"r²SCAN": 0.33}}, {"hop": 5, "between_forms": ["one that isn't listed", "one that isn't listed"], "atoms_that_move_A": [["Al", 2.09], ["Al", 1.25]], "Al_at_the_top": {"height_A": 0.04, "neighbours_A": {"Al": [2.73, 2.74, 2.84, 2.87, 3.05, 3.18, 3.23, 3.39], "Si": [3.27]}, "next_atom_beyond_those_A": 3.47, "Voronoi_volume_A3": 21.5}, "top_over_the_lowest_form_eV": {"r²SCAN": 0.34}}, {"hop": 6, "between_forms": ["F", "D"], "atoms_that_move_A": [["Si", 2.86], ["Al", 1.3]], "Si_at_the_top": {"height_A": 1.09, "neighbours_A": {"Al": [2.51, 2.56, 2.59, 2.67, 2.73, 2.74]}, "next_atom_beyond_those_A": 3.03, "Voronoi_volume_A3": 17.9}, "top_over_its_two_ends_eV": {"r²SCAN": [0.26, 0.28]}, "top_over_the_lowest_form_eV": {"r²SCAN": 0.36}}, {"hop": 7, "between_forms": ["C", "E"], "atoms_that_move_A": [["Si", 2.91]], "Si_at_the_top": {"height_A": 0.99, "neighbours_A": {"Al": [2.52, 2.53, 2.55, 2.59]}, "next_atom_beyond_those_A": 2.92, "Voronoi_volume_A3": 19.5}, "top_over_its_two_ends_eV": {"r²SCAN": [0.36, 0.34]}, "top_over_the_lowest_form_eV": {"r²SCAN": 0.42}}], "lowest_route_along_[310]": {"hops_in_a_repeat": 15, "repeat_A": {"[310]": 6.32, "[-130]": 0.0}, "highest_hop": 7, "migration_barrier_eV": {"r²SCAN": 0.42, "PBEsol": 0.38, "RPBE": 0.38}}, "lowest_route_along_[-130]": {"hops_in_a_repeat": 14, "repeat_A": {"[310]": 0.0, "[-130]": 6.32}, "highest_hop": 6, "migration_barrier_eV": {"r²SCAN": 0.36, "PBEsol": 0.26, "RPBE": 0.29}}}, {"defect": "Si as an interstitial, or on a site beside an interstitial Al atom", "searched": {"PET-MAD": {"starts": 262, "forms": 121, "paths": 585}, "r²SCAN": {"forms": 17, "paths": 13, "further_tops_looked_at": 59}}, "forms": [{"form": "A", "Si": {"height_A": 0.99, "neighbours_A": {"Al": [2.49, 2.51, 2.51, 2.62, 2.63, 2.66, 2.66, 2.92, 2.94]}, "next_atom_beyond_those_A": 3.54, "Voronoi_volume_A3": 15.0, "from_the_nearest_Al_site_A": 1.47}, "host_atoms_well_off_their_sites": 5, "over_the_lowest_form_eV": {"r²SCAN": 0.0}}, {"form": "B", "Si": {"height_A": 0.98, "neighbours_A": {"Al": [2.49, 2.5, 2.51, 2.62, 2.63, 2.66, 2.66, 2.93, 2.97]}, "next_atom_beyond_those_A": 3.54, "Voronoi_volume_A3": 15.0, "from_the_nearest_Al_site_A": 1.46}, "host_atoms_well_off_their_sites": 5, "over_the_lowest_form_eV": {"r²SCAN": 0.01}}, {"form": "C", "Si": {"height_A": 0.99, "neighbours_A": {"Al": [2.48, 2.51, 2.51, 2.63, 2.64, 2.65, 2.65, 2.91, 2.93]}, "next_atom_beyond_those_A": 3.58, "Voronoi_volume_A3": 15.0, "from_the_nearest_Al_site_A": 1.49}, "host_atoms_well_off_their_sites": 5, "over_the_lowest_form_eV": {"r²SCAN": 0.02}}, {"form": "D", "Si": {"height_A": 0.34, "neighbours_A": {"Al": [2.41, 2.46, 2.51, 2.52, 2.56, 2.57, 2.7, 2.74, 2.84]}, "next_atom_beyond_those_A": 3.52, "Voronoi_volume_A3": 13.7, "from_the_nearest_Al_site_A": 1.91}, "host_atoms_well_off_their_sites": 1, "over_the_lowest_form_eV": {"r²SCAN": 0.21}}, {"form": "E", "Si": {"height_A": 0.88, "neighbours_A": {"Al": [2.46, 2.46, 2.47, 2.52, 2.56, 2.69, 2.86, 2.96, 3.05]}, "next_atom_beyond_those_A": 3.36, "Voronoi_volume_A3": 14.9, "from_the_nearest_Al_site_A": 1.35}, "host_atoms_well_off_their_sites": 1, "over_the_lowest_form_eV": {"r²SCAN": 0.22}}, {"form": "F", "Si": {"height_A": 0.88, "neighbours_A": {"Al": [2.45, 2.47, 2.47, 2.53, 2.56, 2.68, 2.82, 2.95]}, "next_atom_beyond_those_A": 3.1, "Voronoi_volume_A3": 14.9, "from_the_nearest_Al_site_A": 1.37}, "host_atoms_well_off_their_sites": 1, "over_the_lowest_form_eV": {"r²SCAN": 0.22}}, {"form": "G", "Si": {"height_A": 0.98, "neighbours_A": {"Al": [2.38, 2.48, 2.5, 2.51, 2.53, 2.6, 2.8, 2.9]}, "next_atom_beyond_those_A": 3.34, "Voronoi_volume_A3": 14.7, "from_the_nearest_Al_site_A": 1.55}, "over_the_lowest_form_eV": {"r²SCAN": 0.48}}], "lowest_form_over_the_lowest_state_of_Si_here_eV": {"r²SCAN": 0.84, "PBEsol": 0.68, "RPBE": 0.64}, "main_hops": [{"hop": 1, "between_forms": ["G", "one that isn't listed"], "atoms_that_move_A": [["Si", 1.49], ["Al", 0.81]], "Si_at_the_top": {"height_A": 0.98, "neighbours_A": {"Al": [2.38, 2.48, 2.5, 2.51, 2.53, 2.6, 2.8, 2.9]}, "next_atom_beyond_those_A": 3.34, "Voronoi_volume_A3": 14.7}, "top": "Its higher end, as no barrier was found between the two.", "top_over_the_lowest_form_eV": {"r²SCAN": 0.48}}, {"hop": 2, "between_forms": ["F", "E"], "atoms_that_move_A": [["Si", 2.83], ["Al", 1.43], ["Al", 1.39], ["Al", 0.83]], "Si_at_the_top": {"height_A": 1.09, "neighbours_A": {"Al": [2.38, 2.45, 2.48, 2.53, 2.55, 2.64, 2.79, 3.07]}, "next_atom_beyond_those_A": 3.48, "Voronoi_volume_A3": 15.0}, "top_over_its_two_ends_eV": {"r²SCAN": [0.33, 0.33]}, "top_over_the_lowest_form_eV": {"r²SCAN": 0.54}}, {"hop": 3, "between_forms": ["D", "G"], "atoms_that_move_A": [["Si", 2.45], ["Al", 0.86]], "Si_at_the_top": {"height_A": 1.19, "neighbours_A": {"Al": [2.38, 2.42, 2.45, 2.56, 2.57, 2.66, 2.69]}, "next_atom_beyond_those_A": 3.25, "Voronoi_volume_A3": 15.1}, "top_over_its_two_ends_eV": {"r²SCAN": [0.34, 0.08]}, "top_over_the_lowest_form_eV": {"r²SCAN": 0.55}}, {"hop": 4, "between_forms": ["one that isn't listed", "one that isn't listed"], "atoms_that_move_A": [["Si", 3.41], ["Al", 0.82]], "Si_at_the_top": {"height_A": 3.05, "neighbours_A": {"Al": [2.38, 2.45, 2.49, 2.54, 2.55, 2.63, 2.79, 2.99]}, "next_atom_beyond_those_A": 3.49, "Voronoi_volume_A3": 15.0}}], "lowest_route_along_[310]": {"hops_in_a_repeat": 5, "repeat_A": {"[310]": 6.32, "[-130]": 0.0}, "highest_hop": 3, "migration_barrier_eV": {"r²SCAN": 0.55, "PBEsol": 0.46, "RPBE": 0.42}}, "lowest_route_along_[-130]": {"highest_hop": 4}}], "result": {"in the perfect crystal": {"carried_in_r²SCAN_by": "Si in place of Al, with one Al vacancy", "activation_energy_eV": {"r²SCAN": 1.35, "PBEsol": 1.28, "RPBE": 1.11}}, "along [310]": {"carried_in_r²SCAN_by": "Si in place of Al, with one Al vacancy", "activation_energy_eV": {"r²SCAN": 0.9, "RPBE": 0.81}}, "along [-130]": {"carried_in_r²SCAN_by": "Si in place of Al, with one Al vacancy", "activation_energy_eV": {"r²SCAN": 0.84, "PBEsol": 0.81, "RPBE": 0.71}}, "segregation_energy_eV_negative_if_bound": {"r²SCAN": -0.27, "PBEsol": -0.2, "RPBE": -0.2}, "easiest_top_over_the_lowest_state_in_the_perfect_crystal_eV": {"r²SCAN": 0.57, "PBEsol": 0.62, "RPBE": 0.52}, "easiest_direction_less_the_perfect_crystal_eV": {"r²SCAN": -0.51, "PBEsol": -0.47, "RPBE": -0.4}, "with_the_segregation_energy_counted": {"about": "That difference plus the segregation energy is the change in the activation energy of the flux of Si, while it's dilute and in equilibrium with the perfect crystal. A strongly bound one soon fills its sites, and then gains less.", "easiest_direction_less_the_perfect_crystal_eV": {"r²SCAN": -0.78, "PBEsol": -0.66, "RPBE": -0.6}, "agreement": "The methods agree on the sign. In r²SCAN, PBEsol and RPBE that flux has a lower activation energy along the boundary. They span 0.18 eV, or 23% of the largest."}, "log10_rates": {"about": "The common logarithm of (kT/h) exp(−E/kT), per second, with that activation energy as E. The prefactor is assumed, and entropies and correlation are left out, so it may be off by a few powers of ten.", "at_100_C": {"easiest direction": {"r²SCAN": 1.5, "PBEsol": 2.0, "RPBE": 3.3, "spread": 1.8}, "perfect crystal": {"r²SCAN": -5.3, "PBEsol": -4.4, "RPBE": -2.1, "spread": 3.2}}, "at_400_C": {"easiest direction": {"r²SCAN": 6.9, "PBEsol": 7.1, "RPBE": 7.8, "spread": 0.9}, "perfect crystal": {"r²SCAN": 3.0, "PBEsol": 3.6, "RPBE": 4.8, "spread": 1.8}}}}, "structures": {"of": "Si in place of Al, with one Al vacancy, at the boundary, relaxed in r²SCAN", "cell_A": [[6.3161, 6.3161, 0.0], [-6.3161, 6.3161, 0.0], [0.5753, -1.768, 30.5268]], "boundary_at_z_A": 15.26, "symbols": "Al Al Al Al Al Al Al Al Al Al Al Al Al Al Al Al Al Al Al Al Al Al Al Al Al Al Al Al Al Al Al Al Al Al Al Al Al Al Al Al Al Al Al Al Al Al Al Al Al Al Al Al Al Al Al Al Al Al Al Al Al Al Al Al Al Al Al Al Al Al Al Al Al Al Al Al Al Al Al Al Al Al Al Al Al Al Al Al Al Al Al Al Al Al Al Al Al Al Al Al Al Al Al Al Al Al Al Al Al Al Al Al Al Al Al Al Al Al Al Al Al Al Al Al Al Al Al Al Al Al Al Al Al Al Al Al Al Al Al Al Al Al Al Al Al Al Al Al Si", "lowest_form_A": [[0.3, 0.97, 0.21], [5.33, 3.44, 0.22], [4.14, 6.01, 0.22], [2.87, 2.16, 0.22], [6.62, 2.32, 28.31], [2.77, 1.04, 28.31], [1.58, -1.52, 28.32], [4.05, 3.51, 28.32], [5.33, -0.23, 28.62], [2.16, 2.95, 30.45], [0.3, 7.29, 0.21], [5.33, 9.76, 0.22], [4.14, 12.32, 0.22], [2.87, 8.47, 0.22], [6.62, 8.64, 28.31], [2.77, 7.36, 28.31], [1.58, 4.8, 28.32], [4.05, 9.82, 28.32], [5.33, 6.08, 28.62], [2.16, 9.26, 30.45], [0.96, 2.85, 2.14], [6.03, 5.35, 2.13], [2.21, 0.27, 2.14], [3.45, 4.09, 2.14], [4.74, 1.56, 2.22], [2.84, 2.19, 4.15], [5.37, 3.47, 4.15], [4.12, 5.98, 4.15], [0.33, 0.94, 4.16], [1.59, 4.72, 4.15], [4.75, 1.56, 6.16], [3.48, 4.08, 6.16], [0.95, 2.83, 6.16], [2.23, 0.3, 6.16], [6.01, 5.36, 6.16], [5.38, 3.46, 8.16], [4.12, -0.34, 8.16], [2.86, 2.19, 8.15], [0.34, 0.94, 8.16], [1.59, 4.71, 8.16], [4.76, 1.56, 10.15], [6.01, 5.34, 10.15], [2.21, 0.3, 10.15], [0.98, 2.85, 10.2], [3.48, 4.09, 10.18], [2.88, 2.21, 12.14], [4.12, -0.28, 12.16], [5.39, 3.41, 12.16], [0.28, 0.94, 12.18], [2.15, 0.31, 14.06], [1.05, 2.95, 14.01], [5.99, 5.26, 14.1], [4.74, 1.58, 14.35], [1.53, 4.81, 16.2], [2.85, 1.07, 16.46], [5.3, -0.24, 16.46], [4.11, 3.58, 16.34], [6.54, 2.26, 16.48], [3.42, -0.88, 18.37], [0.93, 0.37, 18.37], [2.19, 2.95, 18.35], [5.98, 4.19, 18.36], [4.7, 1.67, 18.44], [5.33, -0.24, 20.38], [4.07, 3.57, 20.38], [6.6, 2.29, 20.38], [2.8, 1.03, 20.38], [1.55, 4.82, 20.38], [4.7, 1.66, 22.38], [3.44, -0.87, 22.38], [5.97, 4.18, 22.38], [0.91, 0.4, 22.38], [2.18, 2.92, 22.39], [5.33, -0.24, 24.38], [4.08, 3.55, 24.39], [2.8, 1.01, 24.39], [6.59, 2.29, 24.39], [1.55, 4.82, 24.39], [2.18, 2.92, 26.32], [0.88, 0.38, 26.4], [4.71, 1.63, 26.4], [5.96, 4.21, 26.4], [3.47, -0.87, 26.4], [0.96, 9.17, 2.14], [6.03, 11.66, 2.13], [2.21, 6.59, 2.14], [3.45, 10.41, 2.14], [4.74, 7.88, 2.22], [2.84, 8.5, 4.15], [5.37, 9.78, 4.15], [4.12, 12.29, 4.15], [0.33, 7.25, 4.15], [1.58, 11.04, 4.15], [4.75, 7.88, 6.16], [3.48, 10.4, 6.16], [0.95, 9.14, 6.16], [2.22, 6.61, 6.16], [6.01, 11.67, 6.16], [5.38, 9.77, 8.16], [4.11, 5.98, 8.15], [2.85, 8.49, 8.16], [0.33, 7.24, 8.15], [1.59, 11.03, 8.15], [4.76, 7.88, 10.15], [6.04, 11.65, 10.2], [2.21, 6.58, 10.2], [0.98, 9.12, 10.15], [3.5, 10.41, 10.16], [1.58, 11.04, 12.08], [2.91, 8.48, 12.17], [4.13, 5.95, 12.14], [5.4, 9.77, 12.17], [0.33, 7.22, 12.17], [3.45, 10.48, 14.05], [2.22, 6.45, 13.99], [1.04, 9.13, 14.08], [6.03, 11.65, 14.04], [4.74, 7.89, 14.34], [1.57, 11.11, 16.18], [2.79, 7.38, 16.4], [5.32, 6.12, 16.48], [4.12, 9.82, 16.48], [6.6, 8.58, 16.44], [3.41, 5.45, 18.34], [0.92, 6.69, 18.37], [2.17, 9.26, 18.37], [6.0, 10.5, 18.38], [4.7, 7.97, 18.45], [5.33, 6.07, 20.38], [4.07, 9.88, 20.39], [6.61, 8.6, 20.38], [2.8, 7.34, 20.38], [1.54, 11.13, 20.38], [4.7, 7.97, 22.38], [3.44, 5.45, 22.38], [5.97, 10.5, 22.38], [0.91, 6.71, 22.38], [2.18, 9.24, 22.39], [5.33, 6.08, 24.39], [4.08, 9.86, 24.39], [2.8, 7.33, 24.39], [6.59, 8.61, 24.39], [1.55, 11.14, 24.39], [2.18, 9.24, 26.32], [0.88, 6.7, 26.4], [4.71, 7.94, 26.4], [5.96, 10.52, 26.4], [3.47, 5.45, 26.41], [3.45, 4.09, 13.92]], "top_of_the_easiest_route_A": [[0.3, 0.97, 0.21], [5.33, 3.44, 0.22], [4.14, 6.01, 0.22], [2.87, 2.16, 0.22], [6.62, 2.32, 28.31], [2.77, 1.04, 28.31], [1.58, -1.52, 28.32], [4.05, 3.51, 28.32], [5.33, -0.23, 28.62], [2.16, 2.95, 30.45], [0.3, 7.29, 0.21], [5.33, 9.76, 0.22], [4.14, 12.32, 0.22], [2.87, 8.47, 0.22], [6.62, 8.64, 28.31], [2.77, 7.36, 28.31], [1.58, 4.8, 28.32], [4.05, 9.82, 28.32], [5.33, 6.08, 28.62], [2.16, 9.26, 30.45], [0.95, 2.86, 2.14], [6.03, 5.35, 2.13], [2.2, 0.28, 2.14], [3.45, 4.1, 2.14], [4.74, 1.57, 2.22], [2.83, 2.2, 4.16], [5.36, 3.48, 4.15], [4.11, 5.99, 4.15], [0.32, 0.95, 4.15], [1.58, 4.73, 4.15], [4.73, 1.58, 6.16], [3.47, 4.11, 6.16], [0.94, 2.84, 6.16], [2.21, 0.32, 6.16], [6.0, 5.37, 6.16], [5.36, 3.48, 8.15], [4.1, -0.3, 8.16], [2.84, 2.22, 8.15], [0.31, 0.96, 8.15], [1.58, 4.74, 8.16], [4.73, 1.6, 10.17], [5.98, 5.38, 10.17], [2.21, 0.35, 10.17], [0.95, 2.85, 10.16], [3.48, 4.12, 10.17], [1.6, 4.73, 12.15], [2.86, 2.25, 12.21], [4.11, -0.27, 12.17], [5.34, 3.48, 12.22], [0.28, 0.99, 12.16], [3.56, 4.12, 14.38], [2.16, 0.33, 14.09], [1.01, 2.89, 14.2], [6.04, 5.43, 14.1], [4.76, 1.56, 14.34], [1.54, 4.75, 16.26], [2.88, 1.19, 16.46], [5.31, -0.24, 16.5], [6.55, 2.25, 16.5], [3.45, -0.91, 18.35], [0.98, 0.33, 18.44], [5.98, 4.17, 18.35], [4.7, 1.68, 18.43], [5.34, -0.26, 20.36], [4.08, 3.53, 20.39], [6.63, 2.26, 20.38], [2.83, 1.0, 20.39], [1.55, 4.81, 20.41], [4.72, 1.64, 22.38], [3.46, -0.9, 22.38], [5.99, 4.16, 22.38], [0.93, 0.37, 22.38], [2.19, 2.9, 22.39], [5.34, -0.25, 24.39], [4.09, 3.53, 24.39], [2.81, 1.0, 24.39], [6.6, 2.28, 24.39], [1.56, 4.81, 24.39], [2.18, 2.91, 26.32], [0.89, 0.38, 26.4], [4.71, 1.62, 26.4], [5.96, 4.2, 26.41], [3.47, -0.87, 26.41], [0.95, 9.18, 2.13], [6.02, 11.67, 2.13], [2.2, 6.6, 2.14], [3.44, 10.42, 2.14], [4.74, 7.89, 2.22], [2.83, 8.52, 4.15], [5.36, 9.8, 4.15], [4.11, 12.3, 4.15], [0.32, 7.27, 4.15], [1.58, 11.05, 4.15], [4.73, 7.9, 6.16], [3.47, 10.42, 6.16], [0.94, 9.16, 6.16], [2.21, 6.63, 6.16], [6.0, 11.69, 6.16], [5.36, 9.8, 8.16], [4.1, 6.01, 8.15], [2.83, 8.54, 8.16], [0.31, 7.26, 8.16], [1.57, 11.06, 8.16], [4.72, 7.9, 10.16], [6.0, 11.69, 10.18], [2.2, 6.64, 10.17], [0.93, 9.17, 10.16], [3.48, 10.44, 10.16], [1.56, 11.08, 12.08], [2.83, 8.54, 12.14], [4.09, 6.0, 12.2], [5.36, 9.79, 12.16], [0.28, 7.29, 12.18], [3.42, 10.51, 14.08], [2.14, 6.6, 14.08], [0.97, 9.21, 14.09], [6.0, 11.62, 14.1], [4.61, 7.97, 14.19], [1.57, 11.13, 16.22], [2.92, 7.3, 16.47], [6.4, 7.68, 16.18], [4.28, 9.73, 16.43], [8.49, 9.25, 18.36], [3.41, 5.4, 18.42], [0.95, 6.67, 18.38], [2.22, 9.23, 18.34], [6.03, 10.46, 18.38], [4.78, 7.92, 18.44], [5.35, 6.04, 20.39], [4.1, 9.84, 20.37], [6.64, 8.59, 20.39], [2.83, 7.33, 20.38], [1.57, 11.08, 20.38], [4.72, 7.95, 22.38], [3.45, 5.43, 22.39], [5.98, 10.48, 22.38], [0.92, 6.7, 22.38], [2.2, 9.21, 22.39], [5.34, 6.06, 24.39], [4.09, 9.85, 24.4], [2.81, 7.32, 24.39], [6.6, 8.6, 24.39], [1.56, 11.13, 24.39], [2.18, 9.23, 26.32], [0.89, 6.7, 26.4], [4.71, 7.94, 26.41], [5.96, 10.52, 26.4], [3.47, 5.44, 26.41], [4.93, 5.45, 16.35]]}, "run_times": ["search for forms and paths on the learned potential PET-MAD, 25 runs (107 to 151 atoms): 2 to 857 s each on 8 vCPUs (AMD EPYC, Intel Xeon).", "search for forms and paths on the learned potential PET-MAD, 2 runs (149 to 151 atoms): 2,274 to 6,799 s each on 16 vCPUs (Intel Xeon).", "force constants on the learned potential PET-MAD, from which DFT's optimiser starts, 42 runs (149 to 151 atoms): 41 to 335 s each on 8 vCPUs (AMD EPYC, Intel Xeon).", "r²SCAN relaxations of forms, paths and saddles in the DFT code, 49 runs (149 to 151 atoms): 11 to 151 s each on one H100.", "r²SCAN single point, with a search for lower electronic states, in the DFT code, 25 runs (149 to 151 atoms): 15 to 30 s each on one H100.", "PBEsol stresses of the perfect crystal, for its lattice, in the DFT code (1 atoms): 4 s on 16 vCPUs (AMD EPYC).", "PBEsol single point, with a search for lower electronic states, in the DFT code, 12 runs (149 to 151 atoms): 13 to 19 s each on one H100.", "RPBE stresses of the perfect crystal, for its lattice, in the DFT code (1 atoms): 4 s on 16 vCPUs (AMD EPYC).", "RPBE single point, with a search for lower electronic states, in the DFT code, 12 runs (149 to 151 atoms): 13 to 20 s each on one H100.", "r²SCAN single point, with a search for lower electronic states, in the DFT code (150 atoms): 220 s on 16 vCPUs (Intel Xeon).", "PBEsol single point, with a search for lower electronic states, in the DFT code (150 atoms): 93 s on 16 vCPUs (AMD EPYC).", "RPBE single point, with a search for lower electronic states, in the DFT code (150 atoms): 165 s on 16 vCPUs (Intel Xeon).", "r²SCAN relaxations of forms, paths and saddles in the DFT code, 4 runs (107 to 108 atoms): 48 to 170 s each on 8 vCPUs (AMD EPYC).", "r²SCAN single point, with a search for lower electronic states, in the DFT code, 7 runs (107 to 108 atoms): 76 to 95 s each on 8 vCPUs (AMD EPYC).", "PBEsol single point, with a search for lower electronic states, in the DFT code, 5 runs (107 to 108 atoms): 37 to 47 s each on 8 vCPUs (AMD EPYC).", "RPBE single point, with a search for lower electronic states, in the DFT code, 5 runs (107 to 108 atoms): 39 to 50 s each on 8 vCPUs (AMD EPYC)."]}